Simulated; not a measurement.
{"series": "Selective deposition: Ru(dmbd)(CO)₃ [tricarbonyl(2,3-dimethylbutadiene)ruthenium] on a layer of each inhibitor on bare Cu(111)", "what_changes": "the inhibitor", "about": "These values are gathered from the members' own records, and the series may have further members that aren't given here. A pair of members is compared in the methods that have both. The methods disagree on it if two put it in opposite orders, each by more than any stated margin, and it's otherwise too close to tell if one is within that margin. Signs are counted likewise. A percentage is null where the mean size is within the margin. Agreement between methods doesn't show that they're right.", "quantities": [{"quantity": "the whole precursor's adsorption energy on the full layer, in eV", "methods_and_checks": ["Plane-wave PAW DFT on slabs in the DFT code. Learned potentials proposed the structures, r²SCAN+rVV10 converged them, and any other method is a single point on those. Energies have no zero-point terms. Each member has the fastest of its searched reactions, by transition-state theory at 250 °C and 10 Pa, so the sort can change along the series. A product can fall back until its by-product leaves, or until a further step uses it up, which is assumed to take a second. An H atom that splits off an arriving molecule on a metal is assumed not to return. The layer is one packing in a small periodic cell, on an ideal slab, and a missing molecule repeats in every cell. A real layer has a range of gaps, and boundaries and dirt, and can spread aside to make room. A co-reactant can also change it, as by hydrolysing a silane's remaining ligands. So these numbers don't say whether a real film grows. No barrier in a layer has been checked against a measurement. Forty cases on layers were searched again, from another seed and with twice the effort. In r²SCAN+rVV10, 76 bound states moved by 0.06 eV on average (5% of the binding), and three were lower by 0.2 to 0.9 eV. 126 reactions' tops moved by 0.15 eV (13% of their mean distance from the gas's level): 12 were lower by 0.2 to 1.3 eV, and 14 higher by 0.2 to 1.0. So the fastest rate at 250 °C moved over a hundredfold on 17 of 75 faces. Both searches share their potentials and their rules for sites, and can miss the same path. These are calculated steps on ideal slabs, and no forecast of whether or where a film grows, even where the methods agree. A rule that we built on such steps called 22 of 50 published cases of selective deposition rightly (44%), where always saying “no selectivity” gets 25."], "members": [{"member": "AcOH [acetic acid]", "r²SCAN+rVV10": -0.44, "rev-vdW-DF2": -0.37, "optB88-vdW": -0.56}, {"member": "EtOH [ethanol]", "r²SCAN+rVV10": -0.48, "rev-vdW-DF2": -0.39, "optB88-vdW": -0.63}, {"member": "aniline", "r²SCAN+rVV10": -0.48, "rev-vdW-DF2": -0.42, "optB88-vdW": -0.63}, {"member": "hexyne [3-hexyne]", "r²SCAN+rVV10": -0.63, "rev-vdW-DF2": -0.52, "optB88-vdW": -0.77}, {"member": "pyridine", "r²SCAN+rVV10": -0.52, "rev-vdW-DF2": -0.44, "optB88-vdW": -0.65}]}, {"quantity": "the energy of the fastest reaction's top on the full layer, from the reactants, in eV"}, {"quantity": "the whole precursor's adsorption energy on the layer with one molecule missing, in eV", "methods_and_checks": ["Plane-wave PAW DFT on slabs in the DFT code. Learned potentials proposed the structures, r²SCAN+rVV10 converged them, and any other method is a single point on those. Energies have no zero-point terms. Each member has the fastest of its searched reactions, by transition-state theory at 250 °C and 10 Pa, so the sort can change along the series. A product can fall back until its by-product leaves, or until a further step uses it up, which is assumed to take a second. An H atom that splits off an arriving molecule on a metal is assumed not to return. The layer is one packing in a small periodic cell, on an ideal slab, and a missing molecule repeats in every cell. A real layer has a range of gaps, and boundaries and dirt, and can spread aside to make room. A co-reactant can also change it, as by hydrolysing a silane's remaining ligands. So these numbers don't say whether a real film grows. No barrier in a layer has been checked against a measurement. Forty cases on layers were searched again, from another seed and with twice the effort. In r²SCAN+rVV10, 76 bound states moved by 0.06 eV on average (5% of the binding), and three were lower by 0.2 to 0.9 eV. 126 reactions' tops moved by 0.15 eV (13% of their mean distance from the gas's level): 12 were lower by 0.2 to 1.3 eV, and 14 higher by 0.2 to 1.0. So the fastest rate at 250 °C moved over a hundredfold on 17 of 75 faces. Both searches share their potentials and their rules for sites, and can miss the same path. These are calculated steps on ideal slabs, and no forecast of whether or where a film grows, even where the methods agree. A rule that we built on such steps called 22 of 50 published cases of selective deposition rightly (44%), where always saying “no selectivity” gets 25."], "members": [{"member": "AcOH [acetic acid]", "r²SCAN+rVV10": -0.63, "rev-vdW-DF2": -0.49, "optB88-vdW": -0.79}, {"member": "EtOH [ethanol]", "r²SCAN+rVV10": -0.73, "rev-vdW-DF2": -0.54}, {"member": "aniline", "r²SCAN+rVV10": -0.51, "rev-vdW-DF2": -0.44, "optB88-vdW": -0.67}, {"member": "hexyne [3-hexyne]", "r²SCAN+rVV10": -0.88, "rev-vdW-DF2": -0.73, "optB88-vdW": -1.02}, {"member": "pyridine", "r²SCAN+rVV10": -0.92, "rev-vdW-DF2": -0.77, "optB88-vdW": -1.08}]}, {"quantity": "the energy of the fastest reaction's top on the layer with one molecule missing, from the reactants, in eV"}]}